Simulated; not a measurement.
{"title": "Pt dissolved in Ti₂AlC", "series": ["Guests in Ti₂AlC, between the sites", "Guests in Ti₂AlC, on the Al site", "Guests in Ti₂AlC, on the C site", "Guests in Ti₂AlC, on the Ti site", "Pt in conducting carbides, between the sites", "Pt in conducting carbides, on a metal's site", "Pt in conducting carbides, on a non-metal's site"], "method": "Plane-wave PAW DFT in our DFT code, in a neutral periodic cell of the ideal crystal, of fixed size, at 0 K, with no zero-point energy or spin–orbit coupling. The learned potential PET-OMat-S 1.0 proposed starting structures, and gives none of the values. r²SCAN relaxed them with quicker settings: a 2×2×2 k-mesh, a smearing of 0.2 eV, coarser grids, larger cores for a host's late metals, and plane waves that fade out around 390 eV. r²SCAN's energies are single points at those structures, on a 6×6×5 mesh (interpolated from a coarser one) with that cutoff at 570 eV and a search for lower electronic and magnetic states, and are extrapolated from a smearing of 0.1 eV to none. PBEsol, RPBE and optB86b-vdW gave single points on the coarse mesh, with spin only where r²SCAN has moments and with those structures stretched to each one's own lattice, and take r²SCAN's correction for the mesh.", "definitions": "A solution energy is that of putting one guest atom in the crystal, and is positive where that costs energy. The guest comes from face-centred cubic Pt. A removed host atom joins its own pure element (hexagonal close-packed Ti; face-centred cubic Al; diamond), so energies for different sites aren't for one equilibrium. A relaxation volume is by how much the defect would swell the crystal at a fixed shape (which the bulk modulus also assumes), from the cell's pressure. The strain energy is roughly what that swelling would take off the solution energy, and hasn't been taken off.", "known_errors": "These solution energies haven't been checked against measurements. In tests, a final mesh 1.6 times as dense moved 9 solution energies by 0.03 eV on average (0.9% of their size, and 0.06 eV at most). Cells of twice the size moved 15 solution energies by 0.05 eV on average (1.4% of their size, and 0.19 eV at most). VASP in our DFT code's place moved 9 solution energies by 0.01 eV on average (0.3% of their size, and 0.03 eV at most).", "host": {"name": "Ti₂AlC", "structure": "layered MAX phase", "space_group": "P6_3/mmc (194)", "r²SCAN lattice constants, Å": [3.055, 3.055, 13.717], "r²SCAN bulk modulus, GPa": 147, "supercell": "128 sites, at least 12.22 Å from their images", "formation energy, eV per atom": {"r²SCAN": -0.83, "PBEsol": -0.77, "RPBE": -0.74, "optB86b-vdW": -0.77}, "r²SCAN mean Bader charges, e": {"Ti": 1.45, "Al": -0.82, "C": -2.07}}, "sites": {"on the Ti site": {"solution energy, eV": {"against pure Ti": {"r²SCAN": 1.75, "PBEsol": 1.6, "RPBE": 1.64, "optB86b-vdW": 1.62}}, "agreement": "r²SCAN, PBEsol, RPBE and optB86b-vdW put it from 1.60 to 1.75 eV, a spread of 9% of r²SCAN's value.", "in r²SCAN": {"guest's nearest atoms' distances, Å": {"C": [2.26, 2.26, 2.26], "Al": [2.7, 2.7, 2.71]}, "guest's Bader charge, e": -1.47, "guest's Bader volume, Å³": 24.3, "guest's moment, μB": 0.0, "relaxation volume, Å³": -4.8, "those distances in the perfect crystal, Å": {"C": [2.1, 2.1, 2.1]}, "guest's distance from the site, Å": 0.21, "largest move of a host atom, Å": 0.05, "strain energy of the fixed cell, eV": 0.01, "atoms around the guest (x y z from it, Å)": "C -1.55 -0.89 1.37; C 1.55 -0.89 1.37; C 0.00 1.80 1.38; Al -1.50 0.87 -2.08; Al 1.50 0.87 -2.08; Al 0.00 -1.74 -2.08; Ti 0.00 -1.74 2.49; Ti -1.51 0.87 2.49; Ti 1.51 0.87 2.49; Ti -1.53 -2.64 0.20; Ti 1.53 -2.64 0.20; Ti -3.05 0.00 0.20; Ti 3.05 0.00 0.20; Ti -1.52 2.65 0.20; Ti 1.52 2.65 0.20"}}, "on the Al site": {"solution energy, eV": {"against pure Al": {"r²SCAN": -0.23, "PBEsol": -0.13, "RPBE": -0.21, "optB86b-vdW": -0.17}}, "agreement": "r²SCAN, PBEsol, RPBE and optB86b-vdW put it from -0.23 to -0.13 eV, a spread of 43% of r²SCAN's value.", "in r²SCAN": {"guest's nearest atoms' distances, Å": {"Ti": [2.86, 2.86, 2.87, 2.87, 2.87, 2.87], "Al": [2.96, 2.96, 2.96, 2.97, 2.98, 2.99]}, "guest's Bader charge, e": -2.36, "guest's Bader volume, Å³": 29.3, "guest's moment, μB": 0.0, "relaxation volume, Å³": -2.3, "those distances in the perfect crystal, Å": {"Ti": [2.89, 2.89, 2.89, 2.89, 2.89, 2.89], "Al": [3.05, 3.05, 3.05, 3.05, 3.05, 3.05]}, "guest's distance from the site, Å": 0.01, "largest move of a host atom, Å": 0.09, "strain energy of the fixed cell, eV": 0.0, "atoms around the guest (x y z from it, Å)": "Ti 0.00 1.73 2.28; Ti 0.00 1.73 -2.28; Ti -1.50 -0.88 2.28; Ti -1.50 -0.88 -2.28; Ti 1.51 -0.88 2.28; Ti 1.51 -0.88 -2.28; Al -1.51 2.54 0.00; Al 1.52 2.54 0.00; Al -2.96 0.02 0.00; Al 2.97 0.02 0.00; Al -1.45 -2.60 0.00; Al 1.46 -2.60 0.00"}}, "on the C site": {"solution energy, eV": {"against pure C": {"r²SCAN": 5.34, "PBEsol": 5.21, "RPBE": 5.0, "optB86b-vdW": 5.13}}, "agreement": "r²SCAN, PBEsol, RPBE and optB86b-vdW put it from 5.00 to 5.34 eV, a spread of 6% of r²SCAN's value.", "in r²SCAN": {"guest's nearest atoms' distances, Å": {"C": [2.41, 2.41], "Ti": [2.43, 2.49, 2.49, 2.5, 2.5, 3.09]}, "guest's moment, μB": 0.0, "relaxation volume, Å³": 12.1, "those distances in the perfect crystal, Å": {"Ti": [2.1, 2.1, 2.1, 2.1, 2.1, 2.1]}, "guest's distance from the site, Å": 1.04, "largest move of a host atom, Å": 1.44, "strain energy of the fixed cell, eV": 0.04, "atoms around the guest (x y z from it, Å)": "C 1.52 -1.81 0.51; C -1.52 -1.81 0.51; Ti 0.00 -1.68 -1.76; Ti -1.66 -0.06 1.85; Ti 1.66 -0.06 1.85; Ti -1.61 1.82 -0.57; Ti 1.61 1.82 -0.57; Ti 0.00 -2.62 1.64; Ti 0.00 2.62 1.81; Ti -3.02 -0.90 -0.57; Ti 3.02 -0.90 -0.57; C -3.08 0.86 0.61; C 3.08 0.86 0.61; Al -1.66 0.14 -2.89; Al 1.66 0.14 -2.89"}}, "added, as an interstitial": {"solution energy, eV": {"r²SCAN": -0.93, "PBEsol": -0.67, "RPBE": -0.74, "optB86b-vdW": -0.72}, "agreement": "r²SCAN, PBEsol, RPBE and optB86b-vdW put it from -0.93 to -0.67 eV, a spread of 28% of r²SCAN's value.", "in r²SCAN": {"form": "The guest lies off the sites, 1.75 Å from the nearest.", "guest's nearest atoms' distances, Å": {"Al": [2.31, 2.31, 2.31], "Ti": [2.85, 2.86, 2.86, 2.86, 2.87, 2.87]}, "guest's Bader charge, e": -3.51, "guest's Bader volume, Å³": 31.5, "guest's moment, μB": 0.0, "relaxation volume, Å³": 13.5, "atoms around the guest (x y z from it, Å)": "Al 0.00 -2.31 0.00; Al -1.97 1.21 0.00; Al 1.98 1.19 0.00; Ti -1.52 -0.87 2.25; Ti -1.52 -0.87 -2.26; Ti 1.53 -0.87 2.25; Ti 1.53 -0.87 -2.26; Ti 0.00 1.77 2.26; Ti 0.00 1.77 -2.26; C 0.00 0.01 3.42; C 0.00 0.01 -3.43", "strain energy of the fixed cell, eV": 0.05}}}, "run_times": ["r²SCAN relaxation of the perfect supercell, in our DFT code (128 atoms): 74 s on 16 vCPUs (AMD EPYC).", "r²SCAN single points at the full cutoff, on the fine mesh with a search for lower electronic states, and on the coarse mesh, in our DFT code, 8 runs (128 to 129 atoms): 41 to 65 s each on one H100.", "single points in PBEsol, RPBE, optB86b-vdW, in our DFT code, 5 runs (128 to 129 atoms): 14 to 33 s each on one H100.", "relaxations of a reference crystal or molecule in each functional, in our DFT code, 10 runs (1 to 8 atoms): 6 to 54 s each on 8 vCPUs (AMD EPYC).", "a search for single sites' forms with the learned potential PET-OMat-S 1.0, which only proposes structures, 3 runs (128 atoms): 67 to 163 s each on 4 vCPUs (Intel Xeon).", "r²SCAN relaxations of one site, in our DFT code, 3 runs (128 atoms): 78 to 470 s each on 8 vCPUs (AMD EPYC).", "a search for forms and paths with the learned potential PET-OMat-S 1.0, which only proposes structures (129 atoms): 1,152 s on 8 vCPUs (AMD EPYC).", "a stretch of the search for the lowest path, which is many r²SCAN relaxations and elastic bands, in our DFT code (129 atoms): 482 s on one H100."]}